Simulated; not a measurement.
{"formula": "SrBi4Si3O13", "space_group": "P6_3", "property": "infrared spectrum", "method": {"name": "r²SCAN, from the harmonic vibrations at Γ and the Born charges", "program": "dft", "known_error": "In our tests of r²SCAN on 200 measured infrared and Raman lines of 41 crystals, half of the frequencies were within 1.6% and nine in ten within 7%, soft ones worst, but no intensity was compared with a measurement."}, "notes": ["By symmetry, the optical modes are 21E2, seen in Raman spectra alone; 20A + 20E1, seen in both Raman and infrared spectra; and 21B, seen in neither.", "Only a few kinds of bond are examined in naming a mode's motion, so it may also stretch others.", "The lines are at their harmonic, transverse frequencies. Stability away from Γ wasn't calculated. Intensities are areas, averaged over directions and for a mole of the formula as it's written. A relative one has the largest as 100, and is null where symmetry forbids the line. Brackets give the direction of the field that is absorbed. Only the main shares of the kinetic energy are given.", "r²SCAN can greatly overstate the polar distortion of a salt of Pb or Bi, and the frequencies and the static permittivity may then be well off.", "The values leave out spin–orbit coupling.", "The remaining notes are on the crystal's structure and ground state.", "With spin–orbit coupling a gap in r²SCAN is usually too narrow, so it needn't be nearer the real one than the gap without."], "caution": "The crystal's structure or ground state is in some doubt; see the notes after the results.", "values": {"infrared_active_lines": 40, "strongest_line_cm-1": 921, "its_intensity_km_per_mol": 6191, "total_intensity_km_per_mol": 19820, "highest_polar_longitudinal_frequency_cm-1": 1006, "lines": [{"frequency_cm-1": 41, "symmetry": "E1 (⊥ c)", "relative_intensity": 1, "raman_active": true, "kinetic_energy": "Bi 58%, O 32%"}, {"frequency_cm-1": 54, "symmetry": "E2", "relative_intensity": null, "raman_active": true, "kinetic_energy": "Bi 89%"}, {"frequency_cm-1": 59, "symmetry": "A (∥ c)", "relative_intensity": 0, "raman_active": true, "kinetic_energy": "Bi 64%, O 25%"}, {"frequency_cm-1": 63, "symmetry": "E2", "relative_intensity": null, "raman_active": true, "kinetic_energy": "Bi 85%"}, {"frequency_cm-1": 67, "symmetry": "B", "relative_intensity": null, "raman_active": false, "kinetic_energy": "Bi 49%, O 33%, Sr 17%"}, {"frequency_cm-1": 71, "symmetry": "E1 (⊥ c)", "relative_intensity": 0, "raman_active": true, "kinetic_energy": "Bi 78%"}, {"frequency_cm-1": 81, "symmetry": "A (∥ c)", "relative_intensity": 2, "raman_active": true, "kinetic_energy": "Bi 91%"}, {"frequency_cm-1": 81, "symmetry": "B", "relative_intensity": null, "raman_active": false, "kinetic_energy": "Bi 69%, O 27%"}, {"frequency_cm-1": 82, "symmetry": "E2", "relative_intensity": null, "raman_active": true, "kinetic_energy": "Bi 63%, O 24%"}, {"frequency_cm-1": 83, "symmetry": "E1 (⊥ c)", "relative_intensity": 1, "raman_active": true, "kinetic_energy": "Bi 67%, Sr 21%"}, {"frequency_cm-1": 96, "symmetry": "E2", "relative_intensity": null, "raman_active": true, "kinetic_energy": "Bi 68%, Sr 20%"}, {"frequency_cm-1": 96, "symmetry": "B", "relative_intensity": null, "raman_active": false, "kinetic_energy": "Bi 82%"}, {"frequency_cm-1": 104, "symmetry": "E1 (⊥ c)", "relative_intensity": 4, "raman_active": true, "kinetic_energy": "Bi 64%, O 27%"}, {"frequency_cm-1": 106, "symmetry": "A (∥ c)", "relative_intensity": 2, "raman_active": true, "kinetic_energy": "Bi 69%, O 28%"}, {"frequency_cm-1": 108, "symmetry": "B", "relative_intensity": null, "raman_active": false, "kinetic_energy": "O 50%, Bi 46%"}, {"frequency_cm-1": 115, "symmetry": "A (∥ c)", "relative_intensity": 6, "raman_active": true, "kinetic_energy": "O 63%, Bi 22%"}, {"frequency_cm-1": 124, "symmetry": "B", "relative_intensity": null, "raman_active": false, "kinetic_energy": "Bi 93%"}, {"frequency_cm-1": 125, "symmetry": "E1 (⊥ c)", "relative_intensity": 16, "raman_active": true, "kinetic_energy": "O 50%, Sr 29%, Bi 16%"}, {"frequency_cm-1": 132, "symmetry": "E2", "relative_intensity": null, "raman_active": true, "kinetic_energy": "Sr 46%, O 36%, Bi 15%"}, {"frequency_cm-1": 142, "symmetry": "E2", "relative_intensity": null, "raman_active": true, "kinetic_energy": "Bi 44%, O 41%"}, {"frequency_cm-1": 145, "symmetry": "A (∥ c)", "relative_intensity": 8, "raman_active": true, "kinetic_energy": "O 68%, Bi 19%"}, {"frequency_cm-1": 149, "symmetry": "B", "relative_intensity": null, "raman_active": false, "kinetic_energy": "O 77%"}, {"frequency_cm-1": 156, "symmetry": "E1 (⊥ c)", "relative_intensity": 18, "raman_active": true, "kinetic_energy": "O 67%, Si 17%, Bi 16%", "motion": "shifts SiO₄ groups"}, {"frequency_cm-1": 157, "symmetry": "A (∥ c)", "relative_intensity": 0, "raman_active": true, "kinetic_energy": "O 44%, Sr 23%, Bi 20%"}, {"frequency_cm-1": 172, "symmetry": "E2", "relative_intensity": null, "raman_active": true, "kinetic_energy": "O 76%"}, {"frequency_cm-1": 172, "symmetry": "E1 (⊥ c)", "relative_intensity": 5, "raman_active": true, "kinetic_energy": "O 69%"}, {"frequency_cm-1": 180, "symmetry": "A (∥ c)", "relative_intensity": 2, "raman_active": true, "kinetic_energy": "O 69%"}, {"frequency_cm-1": 188, "symmetry": "B", "relative_intensity": null, "raman_active": false, "kinetic_energy": "O 49%, Sr 25%"}, {"frequency_cm-1": 199, "symmetry": "E2", "relative_intensity": null, "raman_active": true, "kinetic_energy": "O 89%", "motion": "turns SiO₄ groups"}, {"frequency_cm-1": 203, "symmetry": "B", "relative_intensity": null, "raman_active": false, "kinetic_energy": "O 44%, Sr 44%"}, {"frequency_cm-1": 210, "symmetry": "A (∥ c)", "relative_intensity": 11, "raman_active": true, "kinetic_energy": "O 51%, Sr 31%"}, {"frequency_cm-1": 211, "symmetry": "E1 (⊥ c)", "relative_intensity": 16, "raman_active": true, "kinetic_energy": "O 72%, Si 16%"}, {"frequency_cm-1": 214, "symmetry": "E2", "relative_intensity": null, "raman_active": true, "kinetic_energy": "O 67%, Si 21%", "motion": "shifts SiO₄ groups"}, {"frequency_cm-1": 234, "symmetry": "B", "relative_intensity": null, "raman_active": false, "kinetic_energy": "O 67%, Si 25%", "motion": "shifts SiO₄ groups"}, {"frequency_cm-1": 238, "symmetry": "A (∥ c)", "relative_intensity": 0, "raman_active": true, "kinetic_energy": "O 84%"}, {"frequency_cm-1": 240, "symmetry": "E1 (⊥ c)", "relative_intensity": 6, "raman_active": true, "kinetic_energy": "O 85%"}, {"frequency_cm-1": 245, "symmetry": "E2", "relative_intensity": null, "raman_active": true, "kinetic_energy": "O 77%, Si 19%", "motion": "shifts SiO₄ groups"}, {"frequency_cm-1": 248, "symmetry": "A (∥ c)", "relative_intensity": 0, "raman_active": true, "kinetic_energy": "O 78%"}, {"frequency_cm-1": 272, "symmetry": "B", "relative_intensity": null, "raman_active": false, "kinetic_energy": "O 83%"}, {"frequency_cm-1": 282, "symmetry": "E1 (⊥ c)", "relative_intensity": 12, "raman_active": true, "kinetic_energy": "O 90%", "motion": "turns SiO₄ groups"}, {"frequency_cm-1": 286, "symmetry": "B", "relative_intensity": null, "raman_active": false, "kinetic_energy": "O 73%, Si 23%", "motion": "shifts SiO₄ groups"}, {"frequency_cm-1": 291, "symmetry": "E2", "relative_intensity": null, "raman_active": true, "kinetic_energy": "O 94%", "motion": "stretches Bi–O"}, {"frequency_cm-1": 309, "symmetry": "A (∥ c)", "relative_intensity": 0, "raman_active": true, "kinetic_energy": "O 85%", "motion": "turns SiO₄ groups"}, {"frequency_cm-1": 319, "symmetry": "B", "relative_intensity": null, "raman_active": false, "kinetic_energy": "O 92%"}, {"frequency_cm-1": 340, "symmetry": "E2", "relative_intensity": null, "raman_active": true, "kinetic_energy": "O 91%", "motion": "bends SiO₄ groups"}, {"frequency_cm-1": 349, "symmetry": "E1 (⊥ c)", "relative_intensity": 2, "raman_active": true, "kinetic_energy": "O 96%", "motion": "bends SiO₄ groups"}, {"frequency_cm-1": 354, "symmetry": "B", "relative_intensity": null, "raman_active": false, "kinetic_energy": "O 90%", "motion": "bends SiO₄ groups"}, {"frequency_cm-1": 372, "symmetry": "E2", "relative_intensity": null, "raman_active": true, "kinetic_energy": "O 89%", "motion": "stretches Bi–O"}, {"frequency_cm-1": 378, "symmetry": "E1 (⊥ c)", "relative_intensity": 7, "raman_active": true, "kinetic_energy": "O 90%", "motion": "stretches Bi–O"}, {"frequency_cm-1": 381, "symmetry": "A (∥ c)", "relative_intensity": 0, "raman_active": true, "kinetic_energy": "O 88%", "motion": "bends SiO₄ groups"}, {"frequency_cm-1": 411, "symmetry": "E2", "relative_intensity": null, "raman_active": true, "kinetic_energy": "O 92%", "motion": "bends SiO₄ groups"}, {"frequency_cm-1": 416, "symmetry": "A (∥ c)", "relative_intensity": 0, "raman_active": true, "kinetic_energy": "O 97%", "motion": "bends SiO₄ groups"}, {"frequency_cm-1": 430, "symmetry": "B", "relative_intensity": null, "raman_active": false, "kinetic_energy": "O 89%", "motion": "bends SiO₄ groups"}, {"frequency_cm-1": 436, "symmetry": "E1 (⊥ c)", "relative_intensity": 5, "raman_active": true, "kinetic_energy": "O 86%", "motion": "bends SiO₄ groups"}, {"frequency_cm-1": 464, "symmetry": "A (∥ c)", "relative_intensity": 9, "raman_active": true, "kinetic_energy": "O 71%, Si 28%", "motion": "bends SiO₄ groups"}, {"frequency_cm-1": 465, "symmetry": "E1 (⊥ c)", "relative_intensity": 4, "raman_active": true, "kinetic_energy": "O 75%, Si 24%", "motion": "bends SiO₄ groups"}, {"frequency_cm-1": 465, "symmetry": "E2", "relative_intensity": null, "raman_active": true, "kinetic_energy": "O 72%, Si 27%", "motion": "bends SiO₄ groups"}, {"frequency_cm-1": 479, "symmetry": "B", "relative_intensity": null, "raman_active": false, "kinetic_energy": "O 80%, Si 19%", "motion": "bends SiO₄ groups"}, {"frequency_cm-1": 495, "symmetry": "E2", "relative_intensity": null, "raman_active": true, "kinetic_energy": "O 76%, Si 24%", "motion": "bends SiO₄ groups"}, {"frequency_cm-1": 511, "symmetry": "E1 (⊥ c)", "relative_intensity": 5, "raman_active": true, "kinetic_energy": "O 75%, Si 25%", "motion": "bends SiO₄ groups"}, {"frequency_cm-1": 521, "symmetry": "B", "relative_intensity": null, "raman_active": false, "kinetic_energy": "O 78%, Si 21%", "motion": "bends SiO₄ groups"}, {"frequency_cm-1": 522, "symmetry": "A (∥ c)", "relative_intensity": 3, "raman_active": true, "kinetic_energy": "O 73%, Si 24%", "motion": "bends SiO₄ groups"}, {"frequency_cm-1": 537, "symmetry": "A (∥ c)", "relative_intensity": 1, "raman_active": true, "kinetic_energy": "O 76%, Si 23%", "motion": "bends SiO₄ groups"}, {"frequency_cm-1": 547, "symmetry": "E1 (⊥ c)", "relative_intensity": 14, "raman_active": true, "kinetic_energy": "O 79%, Si 20%", "motion": "bends SiO₄ groups"}, {"frequency_cm-1": 565, "symmetry": "E2", "relative_intensity": null, "raman_active": true, "kinetic_energy": "O 79%, Si 19%", "motion": "bends SiO₄ groups"}, {"frequency_cm-1": 568, "symmetry": "B", "relative_intensity": null, "raman_active": false, "kinetic_energy": "O 80%, Si 18%", "motion": "bends SiO₄ groups"}, {"frequency_cm-1": 832, "symmetry": "A (∥ c)", "relative_intensity": 37, "raman_active": true, "kinetic_energy": "O 63%, Si 37%", "motion": "stretches Si–O antisymmetrically"}, {"frequency_cm-1": 837, "symmetry": "E1 (⊥ c)", "relative_intensity": 3, "raman_active": true, "kinetic_energy": "O 62%, Si 38%", "motion": "stretches Si–O antisymmetrically"}, {"frequency_cm-1": 838, "symmetry": "E2", "relative_intensity": null, "raman_active": true, "kinetic_energy": "O 61%, Si 38%", "motion": "stretches Si–O antisymmetrically"}, {"frequency_cm-1": 843, "symmetry": "B", "relative_intensity": null, "raman_active": false, "kinetic_energy": "O 74%, Si 26%", "motion": "stretches Si–O"}, {"frequency_cm-1": 851, "symmetry": "E1 (⊥ c)", "relative_intensity": 2, "raman_active": true, "kinetic_energy": "O 95%", "motion": "stretches Si–O"}, {"frequency_cm-1": 855, "symmetry": "B", "relative_intensity": null, "raman_active": false, "kinetic_energy": "O 81%, Si 19%", "motion": "stretches Si–O"}, {"frequency_cm-1": 855, "symmetry": "A (∥ c)", "relative_intensity": 6, "raman_active": true, "kinetic_energy": "O 97%", "motion": "stretches Si–O"}, {"frequency_cm-1": 857, "symmetry": "E2", "relative_intensity": null, "raman_active": true, "kinetic_energy": "O 95%", "motion": "stretches Si–O"}, {"frequency_cm-1": 900, "symmetry": "B", "relative_intensity": null, "raman_active": false, "kinetic_energy": "O 58%, Si 41%", "motion": "stretches Si–O antisymmetrically"}, {"frequency_cm-1": 904, "symmetry": "E2", "relative_intensity": null, "raman_active": true, "kinetic_energy": "O 58%, Si 42%", "motion": "stretches Si–O antisymmetrically"}, {"frequency_cm-1": 911, "symmetry": "A (∥ c)", "relative_intensity": 0, "raman_active": true, "kinetic_energy": "O 55%, Si 45%", "motion": "stretches Si–O antisymmetrically"}, {"frequency_cm-1": 921, "symmetry": "E1 (⊥ c)", "relative_intensity": 100, "raman_active": true, "kinetic_energy": "O 58%, Si 42%", "motion": "stretches Si–O antisymmetrically"}, {"frequency_cm-1": 939, "symmetry": "E2", "relative_intensity": null, "raman_active": true, "kinetic_energy": "O 57%, Si 43%", "motion": "stretches Si–O antisymmetrically"}, {"frequency_cm-1": 946, "symmetry": "E1 (⊥ c)", "relative_intensity": 6, "raman_active": true, "kinetic_energy": "O 57%, Si 43%", "motion": "stretches Si–O antisymmetrically"}, {"frequency_cm-1": 968, "symmetry": "A (∥ c)", "relative_intensity": 5, "raman_active": true, "kinetic_energy": "O 60%, Si 40%", "motion": "stretches Si–O antisymmetrically"}, {"frequency_cm-1": 1014, "symmetry": "B", "relative_intensity": null, "raman_active": false, "kinetic_energy": "O 58%, Si 42%", "motion": "stretches Si–O antisymmetrically"}]}, "structure": {"cell": {"a": 9.671, "c": 7.227}, "sites": [["Sr", "2b", "1/3", "2/3", -0.0046], ["Bi", "2b", "1/3", "2/3", 0.4825], ["Bi", "6c", 0.0137, 0.2385, 0.7901], ["Si", "6c", 0.0231, 0.6214, 0.752], ["O", "2a", 0, 0, 0.3497], ["O", "6c", 0.0697, 0.7395, 0.5704], ["O", "6c", 0.0984, 0.7513, 0.9223], ["O", "6c", 0.1179, 0.5228, 0.7431], ["O", "6c", 0.1678, 0.4939, 0.2703]], "relaxed_in": "r²SCAN", "starting_structure": "a guess, made by putting other elements into another crystal's structure, and relaxing or resizing it with learned potentials"}, "ground_state": {"method": "r²SCAN", "program": "dft", "energy_above_hull_meV_per_atom": 7, "magnetic_order": "none"}, "notes_on_the_results": {"notes": ["The Born charges, as means over directions and each element's atoms, are 2.57 for Sr, 4.44 for Bi, 3.36 for Si and −2.34 for O. A line's dipole needn't follow from the mean Born charges, since their principal values run from 3.63 to 5.26 for Bi, from 2.55 to 3.96 for Si and from −3.67 to −0.91 for O.", "The remaining notes are on the crystal's structure and ground state.", "The ground state's band edges weren't searched for again with spin–orbit coupling, so its gap with that may be too wide.", "Without spin–orbit coupling, a wide gap in r²SCAN of an oxide of Bi is typically within about 10% of the measured edge of absorption."]}, "run_times": {"this_property": ["r²SCAN DFPT Γ-point phonons, permittivity and Born charges with their ground state (42 atoms, 36 k-points, further k-points of its own for the field's response): 2.9 min on 16 vCPUs (AMD EPYC)."]}}